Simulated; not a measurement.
{"property": "how strain changes a point defect's energies", "host": "zinc-blende GaP", "formula": "GaP", "defect": "S on a site of P", "symbol": "S_P", "method": "Plane-wave PAW DFT, in a supercell of 256 sites with one k-point away from Γ, Gaussian smearing of 0.01 eV and no symmetry, at 0 K and without vibrations, dispersion or spin–orbit coupling. Each charge starts from its own lowest site, structure and spin, which a search of many sites, rebonded shapes and random moves had found in r²SCAN and HSE06, without strain and with an older build. HSE06 relaxed the atoms to 0.005 eV/Å without strain, and to 0.01 at each strain of the series. DD-r²SCAN and r²SCAN each moved the atoms again, without strain. Each method has its own lattice and elastic constants, and its cutoff's middle is 390 eV in HSE06, 450 eV in DD-r²SCAN and 450 eV in r²SCAN. DD-r²SCAN is a dielectric-dependent global hybrid on r²SCAN, whose 10.7% of exact exchange is the inverse of r²SCAN's optical permittivity. G₀W₀ gives only the slope of the host's gap, on r²SCAN's orbitals and lattice and among 6×6×6 k-points. Each relaxed cell was searched for lower electronic states. A strained one starts from the unstrained structure and magnetic order, so another form may come lower under strain. Dipoles come from the stress less the perfect supercell's, averaged over the defect's own symmetry. Charged formation energies have Kumagai and Oba's correction, with r²SCAN's static permittivity and its slope in the strain. Their dipoles take the band edge's own slope, in place of the program's estimated offset.", "known_error": "Against measurements, and as a share of their mean size, HSE06 missed the volumes of 12 dopants in Si, Ge, GaAs and diamond by 20% on average, the pressure shifts of 16 levels in Si, Ge, GaAs and InP by 19%, and the traceless dipoles of 6 defects in Si and diamond by 26%, with every clear sign right. Most of those levels' shifts are largely the band's own. No other host was checked, and so no oxide or nitride.", "definitions": "Strain and stress are positive in tension. The conventional cell's a lies along x and its b in the plane of x and y, and tensors are listed as xx, yy, zz, yz, xz and xy. The elastic dipole is minus the formation energy's slope in the strain, with the atoms' chemical potentials fixed. The relaxation volume is that energy's slope in the pressure, where 1 Å³ is 6.24 meV/GPa. It's the crystal's change of volume at a fixed number of sites. An atom's listed neighbours are only its nearest, and may leave out bonds that are over about a tenth longer. A charged defect's values depend on where its electrons go, and have the Fermi level tied to the valence band's top unless they name the conduction band. Where a strain splits either edge, dipoles and slopes take its mean, while the series takes the highest valence state and the lowest conduction one. Under biaxial strain the crystal is a film on the named plane with a free face, and under uniaxial stress a bar along the named direction with free sides, both by linear elasticity.", "notes": [], "host_crystal": {"space_group": "F-43m", "a_b_c_Å": {"HSE06": [5.465, 5.465, 5.465], "DD-r²SCAN": [5.444, 5.444, 5.444], "r²SCAN": [5.452, 5.452, 5.452]}, "volume_per_atom_Å3": {"HSE06": 20.4, "DD-r²SCAN": 20.17, "r²SCAN": 20.26}, "bulk_modulus_GPa": {"HSE06": 88, "DD-r²SCAN": 91, "r²SCAN": 88}, "elastic_constants_in_HSE06_GPa": {"C11": 142, "C12": 61, "C44": 72}, "band_gap_eV": {"HSE06": 2.27, "DD-r²SCAN": 2.35, "r²SCAN": 1.85}, "gap_under_pressure_meV_per_GPa": {"HSE06": -20.1, "DD-r²SCAN": -17.8, "r²SCAN": -19.1, "G₀W₀": -13.3}, "dipole_to_add_per_unit_charge_for_the_conduction_band_in_HSE06_eV": [-1.8, -1.8, -1.8, 0.0, 0.0, 0.0]}, "states": [{"charge": 1, "net_spin_μB": 0, "structure_in_HSE06": {"point_group_within_0.04_Å": "-43m", "in_words": "One S has 4 Ga at 2.46 Å, and lies on a site of P, which in the perfect crystal has 4 neighbours at a mean 2.37 Å.", "nearest_atoms_Å": ["S 0.00 0.00 0.00", "Ga -1.42 -1.42 1.42", "Ga -1.42 1.42 -1.42", "Ga 1.42 1.42 1.42", "Ga 1.42 -1.42 -1.42"]}, "Bader_charges_and_volumes_in_HSE06": "S -0.99 e and 26.8 Å³; the perfect host's Ga +0.97 e and 14.6 Å³; the perfect host's P -0.97 e and 26.2 Å³", "elastic_dipole_eV": {"HSE06": [1.2, 1.2, 1.2, 0.0, 0.0, 0.0], "DD-r²SCAN": [1.2, 1.2, 1.2, 0.0, 0.0, 0.0], "r²SCAN": [1.3, 1.3, 1.3, 0.0, 0.0, 0.0]}, "relaxation_volume_Å3": {"HSE06": 2.1, "DD-r²SCAN": 2.0, "r²SCAN": 2.3}, "relaxation_volume_with_the_Fermi_level_at_the_conduction_band_Å3": {"HSE06": -1.1, "DD-r²SCAN": -0.8, "r²SCAN": -0.7}, "slopes_of_the_formation_energy": {"meV_per_%_of_biaxial_strain": {"(0 0 1)": {"HSE06": -13, "DD-r²SCAN": -13, "r²SCAN": -15}}, "meV_per_%_of_strain_under_uniaxial_stress": {"[1 1 0]": {"HSE06": -7, "DD-r²SCAN": -7, "r²SCAN": -7}}}}], "agreement_of_the_methods": "Each of the defect's volumes and slopes has 3 methods. Of the 3 that aren't close to zero, they agree on every sign, and their range is a median 13% of the largest size.", "series_in_HSE06": {"hydrostatic_pressure": {"volume_change_%": [-1.5, 0.0, 1.5], "pressure_GPa": [1.36, 0.0, -1.27], "band_gap_eV": [2.246, 2.271, 2.295], "charge_+1": {"change_in_formation_energy_meV": [17, 0, -17], "the_same_at_the_conduction_band_meV": [-8, 0, 7], "mean_distance_from_S_to_its_4_nearest_Ga_Å": [2.441, 2.456, 2.472]}}, "biaxial_strain_on_(0 0 1)": {"strain_%": [-2.0, -1.0, 0.0, 1.0, 2.0], "stress_GPa": [-3.21, -1.55, 0.0, 1.46, 2.82], "volume_change_per_unit_strain": 1.14, "band_gap_eV": [2.046, 2.16, 2.271, 2.114, 1.959], "rise_of_the_valence_top_beyond_its_mean_slope_meV": [81, 38, 0, 71, 139], "what_spin–orbit_coupling_would_add_to_that_rise_meV": [0, 0, 0, -18, -24], "charge_+1": {"change_in_formation_energy_meV": [101, 50, 0, 56, 106], "the_same_at_the_conduction_band_meV": [-124, -61, 0, -101, -206], "mean_distance_from_S_to_its_4_nearest_Ga_Å": [2.433, 2.444, 2.456, 2.467, 2.479]}}, "uniaxial_stress_along_[1 1 0]": {"strain_%": [-1.0, 0.0, 1.0], "stress_GPa": [-1.5, 0.0, 1.44], "volume_change_per_unit_strain": 0.56, "band_gap_eV": [2.175, 2.271, 2.183], "rise_of_the_valence_top_beyond_its_mean_slope_meV": [60, 0, 34], "what_spin–orbit_coupling_would_add_to_that_rise_meV": [-17, 0, -6], "charge_+1": {"change_in_formation_energy_meV": [66, 0, 27], "the_same_at_the_conduction_band_meV": [-30, 0, -61], "mean_distance_from_S_to_its_4_nearest_Ga_Å": [2.45, 2.456, 2.461]}}}, "run_times": ["HSE06 relaxation and search for lower states of the perfect supercell, in the DFT code (256 atoms): 56 s on one H200.", "HSE06 relaxation and search for lower states, in the DFT code (256 atoms): 57 s on one H100.", "HSE06 relaxations and searches for lower states under strain of the perfect supercell, in the DFT code, 2 runs (256 atoms): 99 to 100 s each on one H200.", "HSE06 relaxations and searches for lower states under strain of the perfect supercell, in the DFT code (256 atoms): 179 s on one H100.", "HSE06 relaxations and searches for lower states under strain, in the DFT code (256 atoms): 9,563 s on 32 vCPUs (AMD EPYC).", "DD-r²SCAN relaxation and search for lower states of the perfect supercell, in the DFT code (256 atoms): 72 s on one H100.", "DD-r²SCAN relaxation and search for lower states, in the DFT code (256 atoms): 86 s on one H100.", "r²SCAN relaxation and search for lower states of the perfect supercell, in the DFT code (256 atoms): 176 s on 32 vCPUs (AMD EPYC).", "r²SCAN relaxation and search for lower states, in the DFT code (256 atoms): 270 s on 32 vCPUs (AMD EPYC 9755)."]}